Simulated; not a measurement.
{"series": "Wet etching by HF with acetic acid, with 3 further water molecules: Si–OSiH₃, with OSiH₃ or CH₃ on the centre", "what_changes": "the number of CH₃ groups on the centre", "about": "These values are gathered from the members' own records, and the series may have further members that aren't given here. A pair of members is compared in the methods that have both. The methods disagree on it if two put it in opposite orders, each by more than any stated margin, and it's otherwise too close to tell if one is within that margin. Signs are counted likewise. A percentage is null where the mean size is within the margin. Agreement between methods doesn't show that they're right.", "quantities": [{"quantity": "the free-energy barrier at 25 °C, in kJ/mol, as the largest rise from the separate reactants, their complex or an intermediate", "methods_and_checks": ["Each cluster is a free molecule, whose name gives the bond that breaks after a dash, or as atoms 1 and 2 of its SMILES, and one step's rate isn't a film's etch rate. The functionals' values are def2-TZVPD single points by PySCF 2.15.1, in SMD water unless another continuum is named, on B3LYP-D4's structures, which a learned potential proposed, and with B3LYP-D4's vibrations. Any CCSD(T) is Psi4 1.11's DLPNO, with MP2's correction to the basis limit and ωB97M-V's solvation. The separate reactants are the cluster alone, and the etchant with its waters, each at 1 mol/L but for water, which is pure. Every method's barrier is along the path whose top is the lowest found by ωB97M-V, though it may start from a minimum beside that path, and every method's highest free energy is on that same path, which needn't be the lowest by the other methods. These calculations missed their check against measurements. ωB97M-V's barriers are 13 kJ/mol (17%) off on average for molecules in water, and order 49 of 53 clearly different pairs rightly, but its differences are about as far off as the measured ones are large. Against films' etch rates it's 27 kJ/mol (30%) off for Si, Ge and their compounds, and 44 (54%) too low for metals' oxides. It orders only 24 of 35 clear pairs of films rightly, and wrongly makes nitride faster than silica in dilute HF, and Ge slower than Si in H₂O₂.", "The etchant's parts start together, and the cost of bringing them together from a dilute bath is left out."], "members": [{"member": "Si(OSiH₃)₂(CH₃)–OSiH₃", "note": "Associative. Its zero leaves out the coming together of C₂H₄O₂ and HF from a dilute bath, whose free energy is +5 kJ/mol by ωB97M-V at 1 mol/L, from three waters round each.", "ωB97M-V": 71.5, "PBE0-D3(BJ)": 76.7, "r²SCAN-D4": 66.4, "LC-ωPBE-D3(BJ)": 73.9, "ωB97M-V in C-PCM": 82.1}, {"member": "Si(CH₃)₃–OSiH₃", "note": "Direct. Its zero leaves out the coming together of C₂H₄O₂ and HF from a dilute bath, whose free energy is +5 kJ/mol by ωB97M-V at 1 mol/L, from three waters round each.", "ωB97M-V": 91.9, "PBE0-D3(BJ)": 98.0, "r²SCAN-D4": 92.0, "LC-ωPBE-D3(BJ)": 94.5, "ωB97M-V in C-PCM": 108.7}], "agreement": {"margin": 4.0, "all methods": {"on_each_member's_sign": {"agree": 2, "disagree": 0}, "on_each_pair's_order": {"agree": 1, "disagree": 0}}, "PBE0-D3(BJ) against ωB97M-V": {"on_each_member's_sign": {"agree": 2, "disagree": 0}, "on_each_pair's_order": {"agree": 1, "disagree": 0}, "mean_difference": 5.65, "mean_absolute_difference_as_percent_of_the_mean_size": 6.9, "mean_absolute_difference_in_changes_between_members_as_percent_of_their_mean_size": 4.4}, "r²SCAN-D4 against ωB97M-V": {"on_each_member's_sign": {"agree": 2, "disagree": 0}, "on_each_pair's_order": {"agree": 1, "disagree": 0}, "mean_difference": -2.5, "mean_absolute_difference_as_percent_of_the_mean_size": 3.2, "mean_absolute_difference_in_changes_between_members_as_percent_of_their_mean_size": 25.5}, "LC-ωPBE-D3(BJ) against ωB97M-V": {"on_each_member's_sign": {"agree": 2, "disagree": 0}, "on_each_pair's_order": {"agree": 1, "disagree": 0}, "mean_difference": 2.5, "mean_absolute_difference_as_percent_of_the_mean_size": 3.1, "mean_absolute_difference_in_changes_between_members_as_percent_of_their_mean_size": 1.0}, "ωB97M-V in C-PCM against ωB97M-V": {"on_each_member's_sign": {"agree": 2, "disagree": 0}, "on_each_pair's_order": {"agree": 1, "disagree": 0}, "mean_difference": 13.7, "mean_absolute_difference_as_percent_of_the_mean_size": 16.8, "mean_absolute_difference_in_changes_between_members_as_percent_of_their_mean_size": 30.4}}}, {"quantity": "the path's highest free energy above the separate reactants at 25 °C, in kJ/mol", "methods_and_checks": ["Each cluster is a free molecule, whose name gives the bond that breaks after a dash, or as atoms 1 and 2 of its SMILES, and one step's rate isn't a film's etch rate. The functionals' values are def2-TZVPD single points by PySCF 2.15.1, in SMD water unless another continuum is named, on B3LYP-D4's structures, which a learned potential proposed, and with B3LYP-D4's vibrations. Any CCSD(T) is Psi4 1.11's DLPNO, with MP2's correction to the basis limit and ωB97M-V's solvation. The separate reactants are the cluster alone, and the etchant with its waters, each at 1 mol/L but for water, which is pure. Every method's barrier is along the path whose top is the lowest found by ωB97M-V, though it may start from a minimum beside that path, and every method's highest free energy is on that same path, which needn't be the lowest by the other methods. These calculations missed their check against measurements. ωB97M-V's barriers are 13 kJ/mol (17%) off on average for molecules in water, and order 49 of 53 clearly different pairs rightly, but its differences are about as far off as the measured ones are large. Against films' etch rates it's 27 kJ/mol (30%) off for Si, Ge and their compounds, and 44 (54%) too low for metals' oxides. It orders only 24 of 35 clear pairs of films rightly, and wrongly makes nitride faster than silica in dilute HF, and Ge slower than Si in H₂O₂.", "The etchant's parts start together, and the cost of bringing them together from a dilute bath is left out."], "members": [{"member": "Si(OSiH₃)₂(CH₃)–OSiH₃", "ωB97M-V": 71.5, "PBE0-D3(BJ)": 76.7, "r²SCAN-D4": 66.4, "LC-ωPBE-D3(BJ)": 73.9, "ωB97M-V in C-PCM": 82.1}, {"member": "Si(CH₃)₃–OSiH₃", "ωB97M-V": 91.9, "PBE0-D3(BJ)": 98.0, "r²SCAN-D4": 92.0, "LC-ωPBE-D3(BJ)": 94.5, "ωB97M-V in C-PCM": 108.7}], "agreement": {"margin": 4.0, "all methods": {"on_each_member's_sign": {"agree": 2, "disagree": 0}, "on_each_pair's_order": {"agree": 1, "disagree": 0}}, "PBE0-D3(BJ) against ωB97M-V": {"on_each_member's_sign": {"agree": 2, "disagree": 0}, "on_each_pair's_order": {"agree": 1, "disagree": 0}, "mean_difference": 5.65, "mean_absolute_difference_as_percent_of_the_mean_size": 6.9, "mean_absolute_difference_in_changes_between_members_as_percent_of_their_mean_size": 4.4}, "r²SCAN-D4 against ωB97M-V": {"on_each_member's_sign": {"agree": 2, "disagree": 0}, "on_each_pair's_order": {"agree": 1, "disagree": 0}, "mean_difference": -2.5, "mean_absolute_difference_as_percent_of_the_mean_size": 3.2, "mean_absolute_difference_in_changes_between_members_as_percent_of_their_mean_size": 25.5}, "LC-ωPBE-D3(BJ) against ωB97M-V": {"on_each_member's_sign": {"agree": 2, "disagree": 0}, "on_each_pair's_order": {"agree": 1, "disagree": 0}, "mean_difference": 2.5, "mean_absolute_difference_as_percent_of_the_mean_size": 3.1, "mean_absolute_difference_in_changes_between_members_as_percent_of_their_mean_size": 1.0}, "ωB97M-V in C-PCM against ωB97M-V": {"on_each_member's_sign": {"agree": 2, "disagree": 0}, "on_each_pair's_order": {"agree": 1, "disagree": 0}, "mean_difference": 13.7, "mean_absolute_difference_as_percent_of_the_mean_size": 16.8, "mean_absolute_difference_in_changes_between_members_as_percent_of_their_mean_size": 30.4}}}]}